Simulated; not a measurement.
{"subject": "Diffusion of Ti along the coincidence interface of Ir(111) with O-terminated α-quartz SiO2(0001)", "series": ["Solutes and the host's own atoms diffusing along the coincidence interface of Ir(111) with O-terminated α-quartz SiO2(0001), in which the moving element changes", "Diffusion of Ti along interfaces of Ir (fcc), in which the liner or cap changes"], "method": "Plane-wave PAW r²SCAN, at a cutoff of 570 eV, with no spin–orbit coupling, zero-point energy, tunnelling or entropy. The periodic cell has 146 sites and one defect, 9.8 Å from its images. Its size is fixed, as are the atoms at its second interface, 12.7 Å away through the Ir and 11.2 Å on the other side. The perfect crystal's cell has 108 sites, and meshes that are about as dense. A learned potential proposed the defect's forms and the hops between them, some of several atoms at once, from 4.5 Å into the Ir, where heights are negative, to 1.0 Å beyond the interface. The guest wasn't tried on the sites of the SiO2 or inside that, where it may lie lower. An optimiser of ours then relaxed on r²SCAN's forces the forms that might be lowest, and the forms and saddles of the lowest routes, aiming at 0.03 eV/Å, on 6 k-points and with a Gaussian smearing of 0.25 eV. Those runs had no spin. It passed by those of the host's hops that the potential, corrected by the case's DFT results, put about 0.3 eV or more under their route's top. For some lesser hop it found only a path that stays under the route's top, and no saddle. Hops in which atoms pass from site to site in a ring round the cell were left out. Each relaxed hop was traced from end to end, in steps that move no atom by more than about 1 Å, so a short one may have no points but its ends and its top. No frequencies were calculated. Each energy is a single point on 31 k-points, with a search for lower electronic states, extrapolated from a smearing of 0.15 eV. There the program solves a few k-points and interpolates to the rest, and the search's trials take a coarser mesh. The other methods are such single points on r²SCAN's deciding structures, on 31 k-points, scaled to their own volume of Ir: PBEsol (510 eV, lengths × 0.9959) and RPBE (510 eV, lengths × 1.011). Lengths, charges and moments are r²SCAN's. A route is a chain of hops that carries Ti on without end, at least partly along the named direction, and its migration barrier is its highest point over that defect's lowest form. A guest and its vacancy or extra atom travel together, within about half the cell's width, so routes on which they part are left out. Each activation energy counts from the lowest state in its own cell, so where the interface binds the mover it can have a higher one than the crystal and still carry more. An activation energy adds the cost of forming that defect from the lowest state of Ti in the same cell, with the host's atoms taken from or given to the perfect crystal.", "known_errors": "In random cases without a gap, a second search, twice as hard and on another potential, changed the easiest direction's value by 0.03 eV on average (2% of the mean value), and by over 0.1 eV in 4 of 32, and the other direction's by 0.02 eV on average (1% of the mean value), and by over 0.1 eV in 3 of 32. In tests, mostly of metals' grain boundaries, a new search in a cell of about twice the area changed the easiest direction's value by 0.15 eV on average (8% of the mean value), and by over 0.1 eV in 7 of 12, and the other direction's by 0.13 eV on average (6% of the mean value), and by over 0.1 eV in 3 of 11. One ordered boundary or interface at 0 K isn't a real one, which is more disordered and has many routes.", "lab_check": "This sort missed its lab check, of activation energies along wires' interfaces. Differences between liners or caps were off by 0.39 eV, or 128% of their measured size. Real liners and caps are often amorphous, and ours are crystals.", "clean_interface": {"method": "r²SCAN", "surface_cells_of_wire_and_partner": [13, 4], "angle_between_their_shortest_lattice_vectors_deg": 13.9, "wire_strain_percent": 0, "partner_principal_strains_percent": [-0.4, -0.4], "wire_thickness_A": 12.7, "partner_thickness_A": 11.1, "wire_atoms_in_a_full_layer": 13, "wire_atoms_added_at_the_interface": 0, "wires_outer_layers": [{"atoms": 13, "spacing_from_the_partners_first_layer_A": 1.86}], "pairs_across_the_interface": {"Ir-O": {"shortest_A": 1.94, "within_2.48_A": {"pairs_per_nm2": 14.4, "mean_A": 2.1}}, "Ir-Si": {"shortest_A": 3.01, "within_3.02_A": {"pairs_per_nm2": 1.2, "mean_A": 3.01}}}, "work_of_parting_one_layer_within_the_wire_J_m2": 5.17, "partner": "Every layer of it has distorted, by 0.25 to 0.74 Å.", "found_by": "learned potentials' searches over translations and the number of the wire's atoms, with the lowest forms relaxed in r²SCAN. The orientation and termination were chosen, and the interface was kept sharp."}, "in_the_perfect_crystal": [{"defect": "Ti on a site", "searched": {"PET-MAD": {"starts": 5, "forms": 1}, "r²SCAN": {"forms": 1}}, "forms": [{"form": "A", "Ti": {"neighbours_A": {"Ir": [2.7, 2.7, 2.7, 2.7, 2.7, 2.71, 2.71, 2.71, 2.71, 2.71, 2.71, 2.71]}, "next_atom_beyond_those_A": 3.83, "Voronoi_volume_A3": 14.0, "from_the_nearest_Ir_site_A": 0.0, "Bader_charge_e": 1.62}, "over_the_lowest_form_eV": {"r²SCAN": 0.0}}], "lowest_form_over_the_lowest_state_of_Ti_here_eV": {"r²SCAN": 0.0, "PBEsol": 0.0, "RPBE": 0.0}}, {"defect": "Ti in place of Ir, with one Ir vacancy", "searched": {"PET-MAD": {"starts": 20, "forms": 6, "paths": 14}, "r²SCAN": {"forms": 5, "paths": 3, "further_tops_looked_at": 3}}, "forms": [{"form": "A", "Ti": {"neighbours_A": {"Ir": [2.68, 2.68, 2.68, 2.68, 2.71, 2.71, 2.71, 2.72, 2.73, 2.73, 2.73, 2.78]}, "next_atom_beyond_those_A": 3.8, "Voronoi_volume_A3": 14.1, "from_the_nearest_Ir_site_A": 0.05, "Bader_charge_e": 1.63}, "emptiest_Ir_site_before_it_was_emptied": {"neighbours_A": {"Ir": [2.72, 2.72, 2.72, 2.72, 2.72, 2.72, 2.72, 2.72, 2.72, 2.72, 2.72, 2.72]}, "next_atom_beyond_those_A": 3.84, "Voronoi_volume_A3": 14.2}, "nearest_atom_to_that_site_now_A": 2.68, "Ti_to_that_A": 5.38, "over_the_lowest_form_eV": {"r²SCAN": 0.0}}, {"form": "B", "Ti": {"neighbours_A": {"Ir": [2.7, 2.7, 2.7, 2.7, 2.71, 2.71, 2.71, 2.71, 2.71, 2.71, 2.71, 2.71]}, "next_atom_beyond_those_A": 3.83, "Voronoi_volume_A3": 14.0, "from_the_nearest_Ir_site_A": 0.0, "Bader_charge_e": 1.62}, "emptiest_Ir_site_before_it_was_emptied": {"neighbours_A": {"Ir": [2.72, 2.72, 2.72, 2.72, 2.72, 2.72, 2.72, 2.72, 2.72, 2.72, 2.72, 2.72]}, "next_atom_beyond_those_A": 3.84, "Voronoi_volume_A3": 14.2}, "nearest_atom_to_that_site_now_A": 2.66, "Ti_to_that_A": 7.19, "over_the_lowest_form_eV": {"r²SCAN": 0.06}}, {"form": "C", "Ti": {"neighbours_A": {"Ir": [2.7, 2.7, 2.7, 2.7, 2.7, 2.7, 2.7, 2.71, 2.71, 2.71, 2.73, 2.73]}, "next_atom_beyond_those_A": 3.83, "Voronoi_volume_A3": 14.0, "from_the_nearest_Ir_site_A": 0.0, "Bader_charge_e": 1.62}, "emptiest_Ir_site_before_it_was_emptied": {"neighbours_A": {"Ir": [2.72, 2.72, 2.72, 2.72, 2.72, 2.72, 2.72, 2.72, 2.72, 2.72, 2.72, 2.72]}, "next_atom_beyond_those_A": 3.84, "Voronoi_volume_A3": 14.2}, "nearest_atom_to_that_site_now_A": 2.67, "Ti_to_that_A": 4.71, "over_the_lowest_form_eV": {"r²SCAN": 0.2}}, {"form": "D", "Ti": {"neighbours_A": {"Ir": [2.66, 2.66, 2.66, 2.66, 2.69, 2.69, 2.75, 2.75, 2.75, 2.75, 2.79]}, "next_atom_beyond_those_A": 3.73, "Voronoi_volume_A3": 15.3, "from_the_nearest_Ir_site_A": 0.1, "Bader_charge_e": 1.62}, "emptiest_Ir_site_before_it_was_emptied": {"neighbours_A": {"Ir": [2.72, 2.72, 2.72, 2.72, 2.72, 2.72, 2.72, 2.72, 2.72, 2.72, 2.72, 2.72]}, "next_atom_beyond_those_A": 3.84, "Voronoi_volume_A3": 14.2}, "nearest_atom_to_that_site_now_A": 2.62, "Ti_to_that_A": 2.62, "over_the_lowest_form_eV": {"r²SCAN": 0.29}}], "lowest_form_over_the_lowest_state_of_Ti_here_eV": {"r²SCAN": 1.58, "PBEsol": 1.83, "RPBE": 1.5}, "main_hops": [{"hop": 1, "between_forms": ["D", "D"], "atoms_that_move_A": [["Ti", 2.52]], "Ti_at_the_top": {"neighbours_A": {"Ir": [2.44, 2.45, 2.45, 2.45]}, "next_atom_beyond_those_A": 2.96, "Voronoi_volume_A3": 17.6, "Bader_charge_e": 1.63}, "top_over_its_two_ends_eV": {"r²SCAN": [1.57, 1.57]}, "top_over_the_lowest_form_eV": {"r²SCAN": 1.87}}, {"hop": 2, "between_forms": ["A", "C"], "atoms_that_move_A": [["Ir", 2.66]], "Ir_at_the_top": {"neighbours_A": {"Ir": [2.47, 2.49, 2.49, 2.52, 2.88, 2.88, 2.92, 2.93]}, "next_atom_beyond_those_A": 3.58, "Voronoi_volume_A3": 17.7, "Bader_charge_e": 0.09}, "top_over_its_two_ends_eV": {"r²SCAN": [2.79, 2.6]}, "top_over_the_lowest_form_eV": {"r²SCAN": 2.79}}, {"hop": 3, "between_forms": ["C", "D"], "atoms_that_move_A": [["Ir", 2.66]], "Ir_at_the_top": {"neighbours_A": {"Ir": [2.48, 2.49, 2.49, 2.51, 2.85, 2.9, 2.93, 2.97]}, "next_atom_beyond_those_A": 3.52, "Voronoi_volume_A3": 17.7, "Bader_charge_e": 0.06}, "top_over_its_two_ends_eV": {"r²SCAN": [2.66, 2.56]}, "top_over_the_lowest_form_eV": {"r²SCAN": 2.86}}], "lowest_route_in_any_direction": {"hops_in_a_repeat": 7, "repeat_A": 2.72, "highest_hop": 3, "migration_barrier_eV": {"r²SCAN": 2.86, "PBEsol": 2.97, "RPBE": 2.66}}}, {"defect": "Ti as an interstitial, or on a site beside an interstitial Ir atom", "not_calculated": "The learned potential put this defect's forms, and any routes that it found, over 1 eV above another's."}], "at_the_interface": [{"defect": "Ti on a site", "searched": {"PET-MAD": {"starts": 42, "forms": 26}, "r²SCAN": {"forms": 2}}, "forms": [{"form": "A", "Ti": {"height_A": 0.23, "neighbours_A": {"O": [1.97, 2.0, 2.08, 2.09]}, "next_atom_beyond_those_A": 2.73, "Voronoi_volume_A3": 12.7, "from_the_nearest_Ir_site_A": 1.28, "Bader_charge_e": 2.0}, "over_the_lowest_form_eV": {"r²SCAN": 0.0}}], "lowest_form_over_the_lowest_state_of_Ti_here_eV": {"r²SCAN": 0.88, "PBEsol": 0.66, "RPBE": 0.65}}, {"defect": "Ti in place of Ir, with one Ir vacancy", "searched": {"PET-MAD": {"starts": 292, "forms": 315, "paths": 285}, "r²SCAN": {"forms": 32, "paths": 17, "further_tops_looked_at": 15}}, "forms": [{"form": "A", "Ti": {"height_A": 0.14, "neighbours_A": {"O": [1.94, 1.99, 2.09, 2.11]}, "next_atom_beyond_those_A": 2.73, "Voronoi_volume_A3": 12.7, "from_the_nearest_Ir_site_A": 1.18, "Bader_charge_e": 2.01}, "emptiest_Ir_site_before_it_was_emptied": {"height_A": -1.0, "neighbours_A": {"O": [2.06]}, "next_atom_beyond_those_A": 2.62, "Voronoi_volume_A3": 13.9}, "nearest_atom_to_that_site_now_A": 1.95, "Ti_to_that_A": 2.85, "over_the_lowest_form_eV": {"r²SCAN": 0.0}}, {"form": "B", "Ti": {"height_A": 0.44, "neighbours_A": {"O": [1.94, 1.96, 2.12, 2.18]}, "next_atom_beyond_those_A": 2.61, "Voronoi_volume_A3": 12.6, "from_the_nearest_Ir_site_A": 1.5, "Bader_charge_e": 2.01}, "emptiest_Ir_site_before_it_was_emptied": {"height_A": -0.98, "neighbours_A": {"O": [2.3, 2.79], "Ir": [2.63, 2.64, 2.66, 2.68, 2.72, 2.72, 2.72, 2.74, 2.76]}, "next_atom_beyond_those_A": 3.38, "Voronoi_volume_A3": 14.3}, "nearest_atom_to_that_site_now_A": 2.27, "Ti_to_that_A": 3.02, "host_atoms_well_off_their_sites": 1, "over_the_lowest_form_eV": {"r²SCAN": 0.05}}, {"form": "C", "Ti": {"height_A": 0.21, "neighbours_A": {"O": [1.95, 2.0, 2.06, 2.07]}, "next_atom_beyond_those_A": 2.69, "Voronoi_volume_A3": 12.8, "from_the_nearest_Ir_site_A": 1.26, "Bader_charge_e": 2.0}, "emptiest_Ir_site_before_it_was_emptied": {"height_A": -0.96, "neighbours_A": {"O": [2.18]}, "next_atom_beyond_those_A": 2.65, "Voronoi_volume_A3": 14.3}, "nearest_atom_to_that_site_now_A": 2.45, "Ti_to_that_A": 3.19, "over_the_lowest_form_eV": {"r²SCAN": 0.08}}, {"form": "D", "Ti": {"height_A": -0.33, "neighbours_A": {"O": [1.81, 1.97]}, "next_atom_beyond_those_A": 2.7, "Voronoi_volume_A3": 14.4, "from_the_nearest_Ir_site_A": 0.36, "Bader_charge_e": 1.89}, "emptiest_Ir_site_before_it_was_emptied": {"height_A": -0.95, "neighbours_A": {"O": [2.15]}, "next_atom_beyond_those_A": 2.64, "Voronoi_volume_A3": 14.3}, "nearest_atom_to_that_site_now_A": 2.56, "Ti_to_that_A": 2.64, "over_the_lowest_form_eV": {"r²SCAN": 0.41}}, {"form": "E", "Ti": {"height_A": 0.77, "neighbours_A": {"O": [1.87, 1.88, 1.92]}, "next_atom_beyond_those_A": 2.29, "Voronoi_volume_A3": 12.3, "from_the_nearest_Ir_site_A": 1.98, "Bader_charge_e": 2.06}, "emptiest_Ir_site_before_it_was_emptied": {"height_A": -0.67, "neighbours_A": {"O": [2.12, 2.17]}, "next_atom_beyond_those_A": 2.66, "Voronoi_volume_A3": 13.6}, "nearest_atom_to_that_site_now_A": 2.29, "Ti_to_that_A": 3.89, "over_the_lowest_form_eV": {"r²SCAN": 0.96}}, {"form": "F", "Ti": {"height_A": 0.26, "neighbours_A": {"O": [2.0, 2.02, 2.08, 2.08]}, "next_atom_beyond_those_A": 2.69, "Voronoi_volume_A3": 12.9, "from_the_nearest_Ir_site_A": 1.32, "Bader_charge_e": 1.98}, "emptiest_Ir_site_before_it_was_emptied": {"height_A": -3.17, "neighbours_A": {"Ir": [2.66, 2.67, 2.67, 2.67, 2.68, 2.71, 2.71, 2.72, 2.72, 2.73, 2.75, 2.76]}, "next_atom_beyond_those_A": 3.79, "Voronoi_volume_A3": 14.0}, "nearest_atom_to_that_site_now_A": 2.52, "Ti_to_that_A": 3.8, "over_the_lowest_form_eV": {"r²SCAN": 1.76}}, {"form": "G", "Ti": {"height_A": 0.75, "neighbours_A": {"O": [1.81, 1.9, 2.02, 2.22], "Ir": [2.37]}, "next_atom_beyond_those_A": 2.67, "Voronoi_volume_A3": 10.3, "from_the_nearest_Ir_site_A": 1.86, "Bader_charge_e": 2.05}, "emptiest_Ir_site_before_it_was_emptied": {"height_A": -3.17, "neighbours_A": {"Ir": [2.66, 2.67, 2.67, 2.67, 2.68, 2.71, 2.71, 2.72, 2.72, 2.73, 2.75, 2.76]}, "next_atom_beyond_those_A": 3.79, "Voronoi_volume_A3": 14.0}, "nearest_atom_to_that_site_now_A": 2.31, "Ti_to_that_A": 4.19, "host_atoms_well_off_their_sites": 1, "over_the_lowest_form_eV": {"r²SCAN": 2.01}}], "lowest_form_over_the_lowest_state_of_Ti_here_eV": {"r²SCAN": 1.01, "PBEsol": 0.85, "RPBE": 0.61}, "main_hops": [{"hop": 1, "between_forms": ["E", "D"], "atoms_that_move_A": [["Ti", 3.69], ["O", 0.94]], "Ti_at_the_top": {"height_A": -0.58, "neighbours_A": {"O": [1.79]}, "next_atom_beyond_those_A": 2.46, "Voronoi_volume_A3": 17.5, "Bader_charge_e": 1.8}, "top_over_its_two_ends_eV": {"r²SCAN": [1.57, 2.11]}, "top_over_the_lowest_form_eV": {"r²SCAN": 2.52}}, {"hop": 2, "between_forms": ["G", "one that isn't listed"], "atoms_that_move_A": [["Ir", 2.29], ["O", 0.86]], "Ir_at_the_top": {"height_A": -2.34, "neighbours_A": {"Ir": [2.4, 2.56, 2.61, 2.64, 2.68], "Ti": [2.72]}, "next_atom_beyond_those_A": 3.11, "Voronoi_volume_A3": 18.2, "Bader_charge_e": -0.07}, "top_over_the_lowest_form_eV": {"r²SCAN": 2.56}}, {"hop": 3, "between_forms": ["F", "one that isn't listed"], "atoms_that_move_A": [["Ir", 2.48]], "Ir_at_the_top": {"height_A": -1.65, "neighbours_A": {"Ir": [2.43, 2.48, 2.57, 2.6, 2.85], "O": [2.95, 3.06], "Ti": [2.99]}, "next_atom_beyond_those_A": 3.13, "Voronoi_volume_A3": 18.8, "Bader_charge_e": -0.03}, "top_over_the_lowest_form_eV": {"r²SCAN": 2.59}}, {"hop": 4, "between_forms": ["F", "G"], "atoms_that_move_A": [["Ir", 2.13], ["O", 0.82]], "Ir_at_the_top": {"height_A": -2.44, "neighbours_A": {"Ir": [2.42, 2.54, 2.62, 2.71, 2.73, 3.02], "Ti": [2.87]}, "next_atom_beyond_those_A": 3.21, "Voronoi_volume_A3": 18.1, "Bader_charge_e": -0.06}, "top_over_its_two_ends_eV": {"r²SCAN": [0.84, 0.59]}, "top_over_the_lowest_form_eV": {"r²SCAN": 2.6}}], "lowest_route_along_[-101]": {"hops_in_a_repeat": 25, "repeat_A": {"[-101]": 6.8, "[1-21]": 7.06}, "highest_hop": 4, "migration_barrier_eV": {"r²SCAN": 2.6, "PBEsol": 2.81, "RPBE": 2.57}}, "lowest_route_along_[1-21]": {"hops_in_a_repeat": 25, "repeat_A": {"[-101]": 6.8, "[1-21]": 7.06}, "highest_hop": 4, "migration_barrier_eV": {"r²SCAN": 2.6, "PBEsol": 2.81, "RPBE": 2.57}}}, {"defect": "Ti as an interstitial, or on a site beside an interstitial Ir atom", "searched": {"PET-MAD": {"starts": 310, "forms": 107, "paths": 377}, "r²SCAN": {"forms": 12, "paths": 11, "further_tops_looked_at": 22}}, "forms": [{"form": "A", "Ti": {"height_A": 1.26, "neighbours_A": {"O": [1.88, 1.88, 1.95]}, "next_atom_beyond_those_A": 2.25, "Voronoi_volume_A3": 11.3, "from_the_nearest_Ir_site_A": 2.4, "Bader_charge_e": 2.03}, "host_atoms_well_off_their_sites": 2, "over_the_lowest_form_eV": {"r²SCAN": 0.0}}, {"form": "B", "Ti": {"height_A": 1.18, "neighbours_A": {"O": [1.85, 1.86, 1.93]}, "next_atom_beyond_those_A": 2.22, "Voronoi_volume_A3": 11.0, "from_the_nearest_Ir_site_A": 2.51, "Bader_charge_e": 2.01}, "over_the_lowest_form_eV": {"r²SCAN": 0.22}}, {"form": "C", "Ti": {"height_A": 1.12, "neighbours_A": {"O": [1.85, 1.97, 2.06, 2.19], "Ir": [2.31]}, "next_atom_beyond_those_A": 2.84, "Voronoi_volume_A3": 11.2, "from_the_nearest_Ir_site_A": 2.22, "Bader_charge_e": 1.98}, "host_atoms_well_off_their_sites": 3, "over_the_lowest_form_eV": {"r²SCAN": 1.24}}], "lowest_form_over_the_lowest_state_of_Ti_here_eV": {"r²SCAN": 0.0, "PBEsol": 0.0, "RPBE": 0.0}, "main_hops": [{"hop": 1, "between_forms": ["C", "B"], "atoms_that_move_A": [["Ti", 3.42]], "Ti_at_the_top": {"height_A": 1.01, "neighbours_A": {"O": [1.89, 1.92, 2.05]}, "next_atom_beyond_those_A": 2.46, "Voronoi_volume_A3": 11.6, "Bader_charge_e": 1.88}, "top_over_its_two_ends_eV": {"r²SCAN": [0.91, 1.93]}, "top_over_the_lowest_form_eV": {"r²SCAN": 2.15}}], "lowest_route_along_[-101]": {"highest_hop": 1, "migration_barrier_eV": {"r²SCAN": 2.15, "PBEsol": 1.96, "RPBE": 1.87}}, "lowest_route_along_[1-21]": {"highest_hop": 1, "migration_barrier_eV": {"r²SCAN": 2.15, "PBEsol": 1.96, "RPBE": 1.87}}}], "result": {"in the perfect crystal": {"carried_in_r²SCAN_by": "Ti in place of Ir, with one Ir vacancy", "activation_energy_eV": {"r²SCAN": 4.43, "PBEsol": 4.8, "RPBE": 4.16}}, "along [-101]": {"carried_in_r²SCAN_by": "Ti as an interstitial, or on a site beside an interstitial Ir atom", "activation_energy_eV": {"r²SCAN": 2.15, "PBEsol": 1.96, "RPBE": 1.87}}, "along [1-21]": {"carried_in_r²SCAN_by": "Ti as an interstitial, or on a site beside an interstitial Ir atom", "activation_energy_eV": {"r²SCAN": 2.15, "PBEsol": 1.96, "RPBE": 1.87}}, "segregation_energy_eV_negative_if_bound": {"r²SCAN": -2.92, "PBEsol": -2.51, "RPBE": -2.36}, "easiest_top_over_the_lowest_state_in_the_perfect_crystal_eV": {"r²SCAN": -0.77, "PBEsol": -0.55, "RPBE": -0.5}, "easiest_direction_less_the_perfect_crystal_eV": {"r²SCAN": -2.28, "PBEsol": -2.84, "RPBE": -2.29}, "agreement": "The methods agree on the sign. In r²SCAN, PBEsol and RPBE the activation energy is lower along the interface. They span 0.56 eV, or 20% of the largest.", "with_the_segregation_energy_counted": {"about": "That difference plus the segregation energy is the change in the activation energy of the flux of Ti, while it's dilute and in equilibrium with the perfect crystal. A strongly bound one soon fills its sites, and then gains less.", "easiest_direction_less_the_perfect_crystal_eV": {"r²SCAN": -5.21, "PBEsol": -5.35, "RPBE": -4.65}, "agreement": "The methods agree on the sign. In r²SCAN, PBEsol and RPBE that flux has a lower activation energy along the interface. They span 0.70 eV, or 13% of the largest."}, "log10_rates": {"about": "The common logarithm of (kT/h) exp(−E/kT), per second, with that activation energy as E. The prefactor is assumed, and entropies and correlation are left out, so it may be off by a few powers of ten.", "at_100_C": {"easiest direction": {"r²SCAN": -16.1, "PBEsol": -13.6, "RPBE": -12.4, "spread": 3.7}, "perfect crystal": {"r²SCAN": -46.9, "PBEsol": -51.9, "RPBE": -43.3, "spread": 8.6}}, "at_400_C": {"easiest direction": {"r²SCAN": -2.9, "PBEsol": -1.5, "RPBE": -0.9, "spread": 2.0}, "perfect crystal": {"r²SCAN": -20.0, "PBEsol": -22.8, "RPBE": -18.0, "spread": 4.8}}}}, "structures": {"of": "Ti as an interstitial, or on a site beside an interstitial Ir atom, at the interface, relaxed in r²SCAN", "cell_A": [[9.5154, 2.3545, 0.0], [-6.7967, 7.0634, 0.0], [0.8996, 0.0481, 23.8872]], "interface_at_z_A": 11.94, "symbols": "Si Si Si Si O O O O O O O O Ir Ir Ir Ir Ir Ir Ir Ir Ir Ir Ir Ir Ir O O O O O O O O Si Si Si Si O O O O O O O O Si Si Si Si O O O O O O O O Si Si Si Si O O O O O O O O Si Si Si Si O O O O O O O O Ir Ir Ir Ir Ir Ir Ir Ir Ir Ir Ir Ir Ir Ir Ir Ir Ir Ir Ir Ir Ir Ir Ir Ir Ir Ir Ir Ir Ir Ir Ir Ir Ir Ir Ir Ir Ir Ir Ir Ir Ir Ir Ir Ir Ir Ir Ir Ir Ir Ir Ir Ir Ir Ir Ir Ir Ir Ir Ir Ir Ir Ir Ir Ir Ir Ti", "lowest_form_A": [[6.92, 3.02, 21.11], [3.66, 5.94, 20.97], [1.98, 1.24, 21.06], [-1.11, 5.53, 21.12], [6.95, 1.86, 22.28], [3.87, 4.54, 21.79], [-5.1, 6.9, 21.82], [-1.07, 4.18, 21.99], [-1.36, 6.79, 22.16], [1.69, 2.42, 22.22], [2.85, 6.95, 21.95], [6.92, 4.42, 21.89], [-5.23, 6.78, 23.82], [-0.68, 2.0, 0.01], [-2.09, 4.31, 0.05], [-2.53, 6.75, 23.87], [1.99, 2.03, 0.01], [0.62, 4.4, 0.06], [-0.79, 6.67, 0.04], [4.71, 2.02, 0.02], [4.2, 4.46, 23.78], [2.86, 6.81, 23.87], [7.37, 2.01, 0.01], [6.94, 4.45, 23.86], [4.71, 6.74, 0.04], [-2.07, 7.62, 13.03], [1.77, 5.05, 13.14], [-0.71, 0.36, 12.91], [6.07, 5.28, 12.77], [0.66, 7.47, 13.01], [3.36, 2.81, 13.18], [4.85, 7.63, 12.73], [-0.31, 2.91, 13.82], [0.99, 6.27, 13.98], [4.48, 1.85, 13.94], [5.55, 6.52, 13.73], [-0.33, 1.31, 14.11], [5.78, 2.74, 14.37], [2.03, 6.7, 15.14], [1.34, 1.28, 14.38], [-2.81, 4.95, 14.56], [-0.25, 5.5, 14.65], [3.77, 1.38, 15.33], [4.5, 5.88, 14.77], [8.31, 3.14, 15.34], [6.74, 2.82, 15.68], [3.29, 5.96, 15.83], [2.24, 1.09, 15.74], [-1.53, 5.1, 15.53], [6.63, 1.41, 16.42], [2.91, 4.45, 16.29], [-4.82, 6.67, 16.25], [-1.39, 3.69, 16.32], [-1.63, 6.25, 16.67], [1.78, 2.17, 16.84], [3.66, 6.83, 17.12], [6.35, 4.06, 16.65], [-0.71, 7.35, 17.44], [2.42, 3.5, 17.52], [4.02, 8.34, 17.55], [7.31, 5.15, 17.39], [-1.67, 7.99, 18.55], [1.25, 4.23, 18.37], [2.74, 9.17, 18.05], [6.33, 6.06, 18.28], [0.63, 6.72, 18.09], [3.66, 3.11, 18.46], [-4.42, 5.97, 18.74], [-1.11, 2.1, 18.33], [1.25, 5.66, 19.14], [4.46, 2.09, 19.43], [-3.54, 4.79, 19.41], [9.18, 3.28, 19.1], [5.64, 2.9, 20.16], [2.78, 5.89, 19.6], [1.0, 1.5, 19.8], [-2.21, 5.48, 19.96], [0.34, 5.7, 20.46], [3.48, 1.43, 20.52], [5.14, 6.48, 20.6], [8.23, 2.68, 20.24], [-4.8, 5.97, 2.13], [0.64, 1.24, 2.19], [-0.73, 3.59, 2.2], [-2.1, 5.94, 2.21], [3.34, 1.26, 2.13], [2.01, 3.62, 2.18], [0.63, 5.98, 2.12], [-0.73, 8.31, 2.23], [4.69, 3.61, 2.12], [3.34, 5.96, 2.15], [1.99, 8.32, 2.11], [7.43, 3.62, 2.11], [6.05, 5.95, 2.17], [-3.45, 5.18, 4.39], [-4.81, 7.52, 4.37], [0.64, 2.81, 4.39], [-0.72, 5.16, 4.37], [-2.08, 7.53, 4.4], [3.36, 2.82, 4.37], [2.0, 5.18, 4.38], [0.64, 7.52, 4.37], [6.07, 2.81, 4.38], [4.71, 5.16, 4.38], [3.35, 7.52, 4.39], [8.79, 2.82, 4.36], [-2.09, 2.81, 4.36], [-2.08, 4.39, 6.58], [-3.44, 6.75, 6.61], [2.0, 2.04, 6.6], [0.64, 4.39, 6.6], [-0.7, 6.76, 6.6], [4.72, 2.04, 6.61], [3.36, 4.39, 6.62], [2.0, 6.74, 6.61], [7.44, 2.04, 6.6], [6.08, 4.39, 6.58], [4.71, 6.74, 6.61], [-6.16, 6.73, 6.58], [-0.72, 2.04, 6.61], [-0.74, 3.6, 8.8], [-2.07, 5.97, 8.83], [3.38, 1.26, 8.81], [2.0, 3.61, 8.82], [0.66, 5.97, 8.82], [-0.7, 8.3, 8.85], [4.72, 3.61, 8.81], [3.37, 5.94, 8.88], [2.01, 8.3, 8.87], [7.46, 3.61, 8.8], [6.09, 5.98, 8.77], [-4.8, 5.97, 8.76], [0.64, 1.24, 8.78], [0.64, 2.82, 10.96], [-0.74, 5.16, 10.93], [-2.06, 7.55, 11.03], [3.42, 2.84, 11.03], [2.02, 5.19, 11.02], [0.65, 7.52, 11.02], [6.1, 2.83, 10.92], [4.79, 5.17, 10.99], [3.43, 7.55, 11.0], [8.82, 2.86, 10.97], [-2.09, 2.88, 11.01], [-3.45, 5.26, 10.95], [2.0, 0.5, 10.91], [1.44, 3.2, 13.2]], "top_of_the_easiest_route_A": [[6.92, 3.02, 21.11], [3.66, 5.94, 20.97], [1.98, 1.24, 21.06], [-1.11, 5.53, 21.12], [6.95, 1.86, 22.28], [3.87, 4.54, 21.79], [-5.1, 6.9, 21.82], [-1.07, 4.18, 21.99], [-1.36, 6.79, 22.16], [1.69, 2.42, 22.22], [2.85, 6.95, 21.95], [6.92, 4.42, 21.89], [-5.23, 6.78, 23.82], [-0.68, 2.0, 0.01], [-2.09, 4.31, 0.05], [-2.53, 6.75, 23.87], [1.99, 2.03, 0.01], [0.62, 4.4, 0.06], [-0.79, 6.67, 0.04], [4.71, 2.02, 0.02], [4.2, 4.46, 23.78], [2.86, 6.81, 23.87], [7.37, 2.01, 0.01], [6.94, 4.45, 23.86], [4.71, 6.74, 0.04], [-2.22, 7.7, 13.07], [1.98, 5.06, 12.92], [-0.74, 0.19, 12.95], [6.86, 5.36, 13.12], [0.56, 7.33, 12.99], [3.66, 3.01, 13.13], [5.08, 7.36, 12.72], [0.34, 2.59, 13.23], [1.14, 6.09, 13.84], [4.66, 1.97, 13.96], [5.91, 6.48, 13.83], [-0.22, 1.23, 14.01], [5.98, 2.75, 14.4], [2.18, 6.62, 14.98], [1.37, 0.89, 14.55], [-2.7, 5.17, 14.69], [-0.04, 5.24, 14.56], [3.78, 1.61, 15.3], [4.76, 5.88, 14.82], [8.39, 3.51, 15.31], [6.89, 3.05, 15.72], [3.46, 6.03, 15.76], [2.35, 1.16, 15.87], [-1.32, 5.21, 15.53], [6.88, 1.71, 16.59], [3.12, 4.57, 16.37], [-4.41, 6.85, 16.65], [-1.29, 3.88, 16.45], [-1.27, 6.52, 16.47], [1.75, 2.37, 16.74], [3.7, 7.06, 16.98], [6.4, 4.28, 16.63], [-0.53, 7.56, 17.45], [2.45, 3.63, 17.49], [4.06, 8.46, 17.65], [7.33, 5.34, 17.45], [-1.66, 8.06, 18.48], [1.25, 4.37, 18.28], [2.77, 9.38, 17.95], [6.28, 6.23, 18.27], [0.74, 6.93, 18.2], [3.6, 3.12, 18.5], [-4.64, 5.95, 19.02], [-1.17, 2.24, 18.44], [1.27, 5.74, 19.14], [4.45, 2.11, 19.42], [-3.59, 4.83, 19.51], [9.16, 3.38, 19.1], [5.62, 2.9, 20.17], [2.82, 5.92, 19.59], [0.98, 1.56, 19.83], [-2.24, 5.54, 19.99], [0.34, 5.69, 20.44], [3.48, 1.4, 20.5], [5.19, 6.41, 20.7], [8.22, 2.69, 20.2], [-4.81, 5.97, 2.13], [0.63, 1.24, 2.19], [-0.74, 3.59, 2.19], [-2.11, 5.94, 2.2], [3.33, 1.26, 2.13], [2.0, 3.61, 2.18], [0.62, 5.98, 2.12], [-0.74, 8.32, 2.22], [4.68, 3.62, 2.12], [3.33, 5.96, 2.15], [1.99, 8.32, 2.11], [7.42, 3.62, 2.11], [6.04, 5.94, 2.17], [-3.46, 5.18, 4.38], [-4.83, 7.52, 4.37], [0.62, 2.82, 4.39], [-0.74, 5.17, 4.37], [-2.1, 7.53, 4.39], [3.33, 2.82, 4.36], [1.98, 5.18, 4.37], [0.62, 7.53, 4.36], [6.05, 2.82, 4.38], [4.69, 5.17, 4.38], [3.33, 7.52, 4.39], [8.77, 2.82, 4.36], [-2.1, 2.82, 4.36], [-2.1, 4.39, 6.59], [-3.46, 6.75, 6.6], [1.97, 2.04, 6.61], [0.61, 4.39, 6.6], [-0.74, 6.76, 6.58], [4.69, 2.04, 6.6], [3.33, 4.39, 6.6], [1.97, 6.74, 6.6], [7.42, 2.04, 6.6], [6.06, 4.4, 6.57], [4.7, 6.74, 6.57], [-6.19, 6.75, 6.59], [-0.75, 2.04, 6.62], [-0.77, 3.61, 8.83], [-2.12, 5.99, 8.82], [3.34, 1.27, 8.79], [1.95, 3.6, 8.84], [0.6, 5.97, 8.81], [-0.74, 8.3, 8.83], [4.71, 3.62, 8.74], [3.3, 5.96, 8.8], [1.96, 8.31, 8.85], [7.42, 3.63, 8.83], [6.06, 5.99, 8.78], [-4.84, 5.96, 8.74], [0.59, 1.26, 8.81], [0.51, 2.83, 11.08], [-0.8, 5.18, 10.94], [-2.1, 7.56, 11.03], [3.4, 2.89, 10.98], [1.97, 5.18, 10.96], [0.6, 7.51, 11.02], [6.04, 2.86, 10.91], [4.69, 5.17, 10.88], [3.37, 7.57, 10.94], [8.74, 2.8, 10.98], [-2.19, 2.87, 11.09], [-3.5, 5.24, 10.93], [1.97, 0.5, 10.95], [2.12, 1.92, 12.95]]}, "run_times": ["search for forms and paths on the learned potential PET-MAD, 29 runs (107 to 147 atoms): 2 to 3,658 s each on 8 vCPUs (AMD EPYC, Intel Xeon).", "search for forms and paths on the learned potential PET-MAD, 2 runs (145 to 147 atoms): 8,040 to 9,446 s each on 16 vCPUs (AMD EPYC).", "force constants on the learned potential PET-MAD, from which DFT's optimiser starts, 25 runs (145 to 147 atoms): 43 to 286 s each on 8 vCPUs (AMD EPYC, Intel Xeon).", "r²SCAN relaxations of forms, paths and saddles in the DFT code, 33 runs (145 to 147 atoms): 19 to 417 s each on one H100.", "r²SCAN single point, with a search for lower electronic states, in the DFT code, 24 runs (107 to 147 atoms): 44 to 68 s each on one H100.", "PBEsol stresses of the perfect crystal, for its lattice, in the DFT code (1 atoms): 5 s on 16 vCPUs (AMD EPYC).", "PBEsol single point, with a search for lower electronic states, in the DFT code, 11 runs (107 to 147 atoms): 23 to 34 s each on one H100.", "RPBE stresses of the perfect crystal, for its lattice, in the DFT code (1 atoms): 5 s on 16 vCPUs (AMD EPYC).", "RPBE single point, with a search for lower electronic states, in the DFT code, 11 runs (107 to 147 atoms): 25 to 52 s each on one H100.", "r²SCAN single point, with a search for lower electronic states, in the DFT code, 2 runs (108 to 146 atoms): 48 to 49 s each on one H200.", "PBEsol single point, with a search for lower electronic states, in the DFT code, 2 runs (108 to 146 atoms): 22 s each on one H200.", "RPBE single point, with a search for lower electronic states, in the DFT code, 2 runs (108 to 146 atoms): 22 to 29 s each on one H200.", "r²SCAN relaxations of forms, paths and saddles in the DFT code, 10 runs (107 to 108 atoms): 241 to 1,097 s each on 8 vCPUs (AMD EPYC, AMD EPYC 9755)."]}